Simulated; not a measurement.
{"material": "Fm-3m ScS(100) on P-3m1 ZrSe₂(0001)", "family": "metals on semiconductors and insulators", "design": {"substrate": "ZrSe2", "film": "ScS", "fit": 1}, "method": "One abrupt interface between two stoichiometric slabs in vacuum, at 0 K, with the film strained to the substrate. Indices are on the axes of each space group's standard setting. Each crystal was relaxed beforehand in r²SCAN+rVV10 in VASP. The learned potential PET-MAD ranked its faces and endings, and with D3 chose the arrangement, and but for magnetic metals and some other magnets set the film's thinning and inner displacements and each slab's far face, which DFT holds as they are. r²SCAN+rVV10 in our DFT code (PAW, 480 eV, dipole correction) relaxed up to 6 Å on each side of the interface, and the same atoms of each slab alone, for up to three pairs of endings. The values are those of the pair with the highest work of separation less the cost of its two cuts, which is the potential's less what the bare slabs gain in DFT. Band edges are those of the unstrained bulk crystals in HSE06, plus any spin–orbit shift from r²SCAN in VASP, lined up by the atoms' potentials in each slab's middle, and followed to the interface along any field there.", "check_against_measurements": {"summary": "The barriers were compared with published measurements on 249 pairs, whatever face was measured and with a pair's two barriers related by its measured gap, and were 0.45 eV off for electrons and 0.53 for holes (root mean square), with the largest misses on wide gaps. Their differences between two substrates under one metal beat predicting none, though for electrons only narrowly without the gaps of over 5 eV, but those between two metals on one substrate didn't: they were 0.44 eV off against 0.38, though 70% of those measured at 0.2 eV or more had the right sign. The works were compared with those of 62 pairs, mostly from liquid drops on ceramics or glass and then raised by 28% (the median by which the solid metals' calculated surface energies exceed their liquids' measured surface tensions), and were 0.76 J/m² too high on average, most of all on nitrides, SiC and diamond, and their differences were worse than predicting none (1.04 against 0.54 J/m²). The dipole is unchecked. Where two metals' barriers were calculated to differ by 0.65 eV or more, the measured difference was typically a third of that, so a ranking of metals is the calculation's, and may not hold in real contacts. The 25 electron barriers that were calculated at 0.6 eV or less, with 1.5 eV or more for holes, were 0.5 eV too low on average. About a fifth of the library was added after this comparison: most of its magnets, ordered alloys and semimetals, every crystal of over 24 atoms, and those with Pr, Nd or a noble gas. Eleven electron barriers with those metals, seven of them Cr's, were then 0.77 eV off, or 0.43 without Cr on BN, which was 2.2 eV too low. Three more were stopped unfinished.", "properties": {"electron barrier": {"bar": "missed, with an error in a change of substrate of 0.63 eV, against a bar of 0.40 and 1.31 for predicting no change", "least_change_taken_as_resolved": "0.65 eV"}, "hole barrier": {"bar": "missed, with an error in a change of substrate of 0.80 eV, against a bar of 0.40 and 1.71 for predicting no change", "least_change_taken_as_resolved": "0.8 eV"}}, "failed": {"a barrier's change between two metals on one substrate": "an error of 0.44 eV, against a bar of 0.40 and 0.38 for predicting no change", "work of separation": "an error in a change of 1.04 J/m², against a bar of 0.45 and 0.54 for predicting no change"}}, "warnings": ["Nothing tests how far the two crystals would react in time, or whether this interface could be grown. Other faces, endings or oxygen contents can give very different values."], "caution": "Some of these results are doubtful; see the notes after them.", "substrate": {"formula": "ZrSe2", "space_group": "P-3m1", "lattice_lengths_A": [3.796, 3.796, 6.192], "face": "(0001)", "cells_in_the_ending": 1, "outer_planes_before_relaxing": "Se, Zr at 1.6 Å", "on_the_relaxed_bare_face": "each element's outermost atom lies at a depth of 0.0 Å for Se and 1.6 Å for Zr", "hse06_gap_eV": 0.85, "r2scan_rvv10_gap_without_spin_orbit_coupling_eV": 0.6, "spin_orbit_coupling_included": true, "bare_ionisation_energy_eV": 5.94, "bare_electron_affinity_eV": 5.1}, "film": {"formula": "ScS", "space_group": "Fm-3m", "lattice_lengths_A": [5.205, 5.205, 5.205], "face": "(100)", "cells_in_the_ending": 1, "outer_planes_before_relaxing": "ScS, ScS at 2.6 Å", "on_the_relaxed_bare_face": "each element's outermost atom lies at a depth of 0.0 Å for S and 0.3 Å for Sc", "note": "The lattice lengths are the unstrained crystal's, and the bare levels the strained film's.", "bare_work_function_eV": 2.79}, "fit": "11 cells of ScS(100) on 12 of ZrSe₂(0001), with [01-2] along [11-20], in 149.7 Å² and 254 atoms; the film is strained by +3.1% and −2.6% in the plane and +0.2% along its normal", "values": {"electron_barrier_eV": 0.13, "hole_barrier_eV": 0.72, "work_of_separation_J_per_m2": 0.78, "shortest_distance_across_A": 2.71, "interface_dipole_eV": -2.43}, "standard_errors": {"electron_barrier_eV": 0.2, "hole_barrier_eV": 0.2, "interface_dipole_eV": 0.2}, "definitions": {"electron_barrier_eV": "The substrate's conduction edge less the Fermi level.", "hole_barrier_eV": "The Fermi level less the substrate's valence edge.", "work_of_separation_J_per_m2": "The energy to part the interface into two relaxed slabs, with the film still strained.", "shortest_distance_across_A": "The shortest distance between an atom of the substrate and one of the film.", "interface_dipole_eV": "How far joining raises the film's levels against the substrate's, from where a common vacuum level puts them.", "standard_errors": "Rough allowances for tied endings, a field in a slab, charge in r²SCAN's bands or a semimetal's gap on the k-mesh. They aren't statistical, and leave out the method's own error."}, "search": ["the learned potential PET-MAD, with D3's dispersion, relaxed 32 placings, and has a work of separation of 0.93 J/m² for this one", "ZrSe₂ ends, before relaxing and in one cell of its face, in Se, Zr at 1.6 Å", "ScS ends, before relaxing and in one cell of its face, in ScS, ScS at 2.6 Å"], "other_endings": [], "bonding": "shortest distance across 2.71 Å (Sc–Se, the film's atom first); contacts within 1.17 times their covalent radii and 0.7 Å of both atoms' shortest: Sc–Se 9.3 per nm² at 2.71–3.09 Å", "structure": {"cell_A": [[-11.388, 0.0, 0.0], [3.796, -13.149, 0.0], [0.0, 0.0, 48.0]], "symbols": "Se Zr Se Se Zr Se Se Zr Se Se Zr Se Se Zr Se Se Zr Se Se Zr Se Se Zr Se Se Zr Se Se Zr Se Se Zr Se Se Zr Se Se Zr Se Se Zr Se Se Zr Se Se Zr Se Se Zr Se Se Zr Se Se Zr Se Se Zr Se Se Zr Se Se Zr Se Se Zr Se Se Zr Se Se Zr Se Se Zr Se Se Zr Se Se Zr Se Se Zr Se Se Zr Se Se Zr Se Se Zr Se Se Zr Se Se Zr Se Se Zr Se Se Zr Se Se Zr Se Se Zr Se Se Zr Se Se Zr Se Se Zr Se Se Zr Se Se Zr Se Se Zr Se Se Zr Se Se Zr Se Se Zr Se Se Zr Se Sc S Sc S Sc S Sc S Sc S Sc S Sc S Sc S Sc S Sc S Sc S Sc S Sc S Sc S Sc S Sc S Sc S Sc S Sc S Sc S Sc S Sc S Sc S Sc S Sc S Sc S Sc S Sc S Sc S Sc S Sc S Sc S Sc S Sc S Sc S Sc S Sc S Sc S Sc S Sc S Sc S Sc S Sc S Sc S Sc S Sc S Sc S Sc S Sc S Sc S Sc S Sc S Sc S Sc S Sc S", "substrate_atoms": 144, "positions_from_the_learned_potential_A": [[-3.79, -8.77, 6.51], [-5.7, -9.87, 8.07], [-5.7, -7.67, 9.63], [-3.8, -8.77, 12.65], [-5.69, -9.86, 14.22], [-5.69, -7.67, 15.79], [-3.8, -8.77, 18.84], [-5.69, -9.86, 20.41], [-5.69, -7.67, 21.98], [-3.84, -8.83, 24.99], [-5.8, -9.89, 26.49], [-5.84, -7.72, 28.16], [-5.69, -5.48, 6.51], [-7.6, -6.58, 8.07], [-7.59, -4.38, 9.63], [-5.69, -5.48, 12.65], [-7.59, -6.57, 14.22], [-7.59, -4.38, 15.79], [-5.69, -5.48, 18.84], [-7.59, -6.57, 20.41], [-7.59, -4.38, 21.98], [-5.79, -5.44, 24.96], [-7.68, -6.57, 26.49], [-7.57, -4.31, 28.08], [-7.59, -2.19, 6.51], [-9.49, -3.3, 8.07], [-9.49, -1.09, 9.63], [-7.59, -2.19, 12.65], [-9.49, -3.29, 14.22], [-9.49, -1.1, 15.79], [-7.59, -2.19, 18.84], [-9.49, -3.29, 20.41], [-9.49, -1.1, 21.98], [-7.49, -2.14, 24.89], [-9.43, -3.28, 26.33], [-9.36, -1.15, 28.06], [0.0, -8.77, 6.51], [-1.9, -9.87, 8.07], [-1.9, -7.67, 9.63], [0.0, -8.77, 12.65], [-1.9, -9.86, 14.22], [-1.9, -7.67, 15.79], [0.0, -8.77, 18.84], [-1.9, -9.86, 20.41], [-1.9, -7.67, 21.98], [-0.0, -8.78, 24.99], [-1.88, -9.84, 26.54], [-2.06, -7.61, 28.14], [-1.9, -5.48, 6.51], [-3.8, -6.58, 8.07], [-3.8, -4.38, 9.63], [-1.9, -5.48, 12.65], [-3.8, -6.57, 14.22], [-3.8, -4.38, 15.79], [-1.9, -5.48, 18.84], [-3.8, -6.57, 20.41], [-3.8, -4.38, 21.98], [-1.97, -5.52, 24.94], [-3.93, -6.59, 26.43], [-3.82, -4.45, 28.1], [-3.79, -2.19, 6.51], [-5.7, -3.3, 8.07], [-5.7, -1.09, 9.63], [-3.8, -2.19, 12.65], [-5.69, -3.29, 14.22], [-5.69, -1.1, 15.79], [-3.8, -2.19, 18.84], [-5.69, -3.29, 20.41], [-5.69, -1.1, 21.98], [-3.76, -2.12, 24.97], [-5.64, -3.22, 26.49], [-5.62, -1.04, 28.24], [-1.9, -12.05, 6.51], [-7.6, -0.01, 8.07], [-3.8, -10.96, 9.63], [-1.9, -12.05, 12.65], [-7.59, 0.0, 14.22], [-3.8, -10.96, 15.79], [-1.9, -12.05, 18.84], [-7.59, 0.0, 20.41], [-3.8, -10.96, 21.98], [-1.79, -12.02, 24.99], [-3.66, -13.15, 26.47], [-3.82, -10.95, 28.15], [-7.59, -8.77, 6.51], [1.89, -9.87, 8.07], [1.9, -7.67, 9.63], [-7.59, -8.77, 12.65], [1.9, -9.86, 14.22], [1.9, -7.67, 15.79], [-7.59, -8.77, 18.84], [1.9, -9.86, 20.41], [1.9, -7.67, 21.98], [-7.66, -8.77, 24.99], [1.86, -9.84, 26.6], [1.8, -7.55, 28.19], [-9.49, -5.48, 6.51], [-0.0, -6.58, 8.07], [-0.0, -4.38, 9.63], [-9.49, -5.48, 12.65], [0.0, -6.57, 14.22], [0.0, -4.38, 15.79], [-9.49, -5.48, 18.84], [0.0, -6.57, 20.41], [0.0, -4.38, 21.98], [-9.53, -5.52, 24.89], [-0.04, -6.55, 26.47], [0.09, -4.31, 28.0], [0.0, -2.19, 6.51], [-1.9, -3.3, 8.07], [-1.9, -1.09, 9.63], [0.0, -2.19, 12.65], [-1.9, -3.29, 14.22], [-1.9, -1.1, 15.79], [0.0, -2.19, 18.84], [-1.9, -3.29, 20.41], [-1.9, -1.1, 21.98], [-0.01, -2.18, 24.89], [-1.9, -3.31, 26.45], [-1.79, -1.22, 28.18], [1.9, -12.05, 6.51], [-3.8, -0.01, 8.07], [-0.0, -10.96, 9.63], [1.9, -12.05, 12.65], [-3.8, 0.0, 14.22], [0.0, -10.96, 15.79], [1.9, -12.05, 18.84], [-3.8, 0.0, 20.41], [0.0, -10.96, 21.98], [1.91, -12.02, 25.02], [0.07, -13.12, 26.6], [0.0, -10.88, 28.25], [-5.69, -12.05, 6.51], [-0.0, -0.01, 8.07], [-7.59, -10.96, 9.63], [-5.69, -12.05, 12.65], [0.0, 0.0, 14.22], [-7.59, -10.96, 15.79], [-5.69, -12.05, 18.84], [0.0, 0.0, 20.41], [-7.59, -10.96, 21.98], [-5.66, -12.09, 25.0], [-0.02, -0.03, 26.47], [-7.61, -11.05, 28.2], [-5.62, -4.46, 41.18], [-7.87, -5.66, 41.49], [-7.87, -5.65, 38.8], [-5.62, -4.46, 38.72], [-5.62, -4.45, 36.18], [-7.87, -5.65, 36.18], [-7.85, -5.67, 33.59], [-5.63, -4.46, 33.52], [-5.6, -4.48, 30.92], [-7.85, -5.71, 31.02], [-6.66, -8.05, 41.18], [2.48, -9.24, 41.49], [2.49, -9.24, 38.8], [-6.66, -8.05, 38.72], [-6.66, -8.04, 36.18], [2.49, -9.24, 36.18], [2.5, -9.25, 33.6], [-6.64, -8.05, 33.55], [-6.59, -8.04, 30.95], [2.5, -9.27, 31.02], [1.28, -6.85, 41.18], [-0.97, -8.05, 41.49], [-0.96, -8.04, 38.8], [1.28, -6.85, 38.72], [1.28, -6.84, 36.18], [-0.96, -8.04, 36.18], [-0.96, -8.06, 33.62], [1.29, -6.86, 33.56], [1.32, -6.92, 30.96], [-0.96, -8.1, 31.06], [-2.17, -5.66, 41.18], [-4.42, -6.85, 41.49], [-4.42, -6.85, 38.8], [-2.17, -5.66, 38.72], [-2.17, -5.65, 36.18], [-4.41, -6.84, 36.18], [-4.41, -6.83, 33.6], [-2.16, -5.65, 33.55], [-2.14, -5.62, 30.98], [-4.34, -6.86, 31.02], [-4.24, -12.83, 41.18], [-10.28, -0.87, 41.49], [-10.28, -0.87, 38.8], [-4.24, -12.83, 38.72], [-4.24, -12.82, 36.18], [-10.28, -0.87, 36.18], [-10.28, -0.87, 33.61], [-4.25, -12.83, 33.57], [-4.16, -12.98, 30.06], [-10.26, -0.82, 31.04], [-7.7, -11.63, 41.18], [1.45, -12.83, 41.49], [1.45, -12.83, 38.8], [-7.7, -11.63, 38.72], [-7.69, -11.63, 36.18], [1.45, -12.82, 36.18], [1.43, -12.81, 33.6], [-7.69, -11.63, 33.56], [-7.67, -11.58, 30.96], [1.42, -12.8, 31.02], [0.24, -10.44, 41.18], [-2.0, -11.63, 41.49], [-2.0, -11.63, 38.8], [0.24, -10.44, 38.72], [0.24, -10.43, 36.18], [-2.0, -11.63, 36.18], [-2.02, -11.63, 33.61], [0.23, -10.44, 33.58], [0.21, -10.49, 31.01], [-2.08, -11.66, 31.02], [-3.21, -9.24, 41.18], [-5.45, -10.44, 41.49], [-5.45, -10.44, 38.8], [-3.21, -9.24, 38.72], [-3.21, -9.24, 36.18], [-5.45, -10.43, 36.18], [-5.44, -10.43, 33.6], [-3.2, -9.24, 33.55], [-3.15, -9.27, 30.24], [-5.39, -10.41, 31.03], [-9.08, -3.26, 41.18], [0.07, -4.46, 41.49], [0.07, -4.46, 38.8], [-9.08, -3.26, 38.72], [-9.07, -3.26, 36.18], [0.07, -4.45, 36.18], [0.08, -4.45, 33.63], [-9.08, -3.27, 33.58], [-9.25, -3.17, 29.95], [0.14, -4.42, 31.09], [-1.14, -2.07, 41.18], [-3.38, -3.26, 41.49], [-3.38, -3.26, 38.8], [-1.14, -2.07, 38.72], [-1.14, -2.06, 36.18], [-3.38, -3.26, 36.18], [-3.39, -3.24, 33.59], [-1.14, -2.05, 33.55], [-1.17, -1.98, 30.95], [-3.38, -3.22, 31.03], [-4.59, -0.87, 41.18], [-6.83, -2.07, 41.49], [-6.83, -2.07, 38.8], [-4.59, -0.87, 38.72], [-4.59, -0.87, 36.18], [-6.83, -2.06, 36.18], [-6.86, -2.08, 33.59], [-4.62, -0.87, 33.55], [-4.68, -0.9, 30.95], [-6.99, -2.16, 31.01]], "relaxed_positions_A": [[-3.79, -8.77, 6.51], [-5.7, -9.87, 8.07], [-5.7, -7.67, 9.63], [-3.8, -8.77, 12.65], [-5.69, -9.86, 14.22], [-5.69, -7.67, 15.79], [-3.8, -8.77, 18.84], [-5.69, -9.86, 20.41], [-5.69, -7.67, 21.98], [-3.84, -8.83, 25.03], [-5.81, -9.88, 26.51], [-5.83, -7.72, 28.19], [-5.69, -5.48, 6.51], [-7.6, -6.58, 8.07], [-7.59, -4.38, 9.63], [-5.69, -5.48, 12.65], [-7.59, -6.57, 14.22], [-7.59, -4.38, 15.79], [-5.69, -5.48, 18.84], [-7.59, -6.57, 20.41], [-7.59, -4.38, 21.98], [-5.79, -5.44, 24.97], [-7.67, -6.59, 26.5], [-7.59, -4.33, 28.06], [-7.59, -2.19, 6.51], [-9.49, -3.3, 8.07], [-9.49, -1.09, 9.63], [-7.59, -2.19, 12.65], [-9.49, -3.29, 14.22], [-9.49, -1.1, 15.79], [-7.59, -2.19, 18.84], [-9.49, -3.29, 20.41], [-9.49, -1.1, 21.98], [-7.49, -2.13, 24.9], [-9.44, -3.3, 26.3], [-9.38, -1.17, 28.05], [0.0, -8.77, 6.51], [-1.9, -9.87, 8.07], [-1.9, -7.67, 9.63], [0.0, -8.77, 12.65], [-1.9, -9.86, 14.22], [-1.9, -7.67, 15.79], [0.0, -8.77, 18.84], [-1.9, -9.86, 20.41], [-1.9, -7.67, 21.98], [-0.0, -8.8, 25.0], [-1.87, -9.86, 26.58], [-2.03, -7.6, 28.14], [-1.9, -5.48, 6.51], [-3.8, -6.58, 8.07], [-3.8, -4.38, 9.63], [-1.9, -5.48, 12.65], [-3.8, -6.57, 14.22], [-3.8, -4.38, 15.79], [-1.9, -5.48, 18.84], [-3.8, -6.57, 20.41], [-3.8, -4.38, 21.98], [-1.98, -5.52, 24.95], [-3.93, -6.58, 26.46], [-3.82, -4.46, 28.12], [-3.79, -2.19, 6.51], [-5.7, -3.3, 8.07], [-5.7, -1.09, 9.63], [-3.8, -2.19, 12.65], [-5.69, -3.29, 14.22], [-5.69, -1.1, 15.79], [-3.8, -2.19, 18.84], [-5.69, -3.29, 20.41], [-5.69, -1.1, 21.98], [-3.77, -2.11, 25.0], [-5.63, -3.23, 26.52], [-5.61, -1.05, 28.28], [-1.9, -12.05, 6.51], [-7.6, -0.01, 8.07], [-3.8, -10.96, 9.63], [-1.9, -12.05, 12.65], [-7.59, 0.0, 14.22], [-3.8, -10.96, 15.79], [-1.9, -12.05, 18.84], [-7.59, 0.0, 20.41], [-3.8, -10.96, 21.98], [-1.77, -12.02, 25.01], [-3.63, -13.14, 26.5], [-3.83, -10.96, 28.16], [-7.59, -8.77, 6.51], [1.89, -9.87, 8.07], [1.9, -7.67, 9.63], [-7.59, -8.77, 12.65], [1.9, -9.86, 14.22], [1.9, -7.67, 15.79], [-7.59, -8.77, 18.84], [1.9, -9.86, 20.41], [1.9, -7.67, 21.98], [-7.67, -8.78, 24.99], [1.86, -9.84, 26.63], [1.81, -7.55, 28.21], [-9.49, -5.48, 6.51], [-0.0, -6.58, 8.07], [-0.0, -4.38, 9.63], [-9.49, -5.48, 12.65], [0.0, -6.57, 14.22], [0.0, -4.38, 15.79], [-9.49, -5.48, 18.84], [0.0, -6.57, 20.41], [0.0, -4.38, 21.98], [-9.54, -5.54, 24.89], [-0.05, -6.58, 26.5], [0.11, -4.32, 27.99], [0.0, -2.19, 6.51], [-1.9, -3.3, 8.07], [-1.9, -1.09, 9.63], [0.0, -2.19, 12.65], [-1.9, -3.29, 14.22], [-1.9, -1.1, 15.79], [0.0, -2.19, 18.84], [-1.9, -3.29, 20.41], [-1.9, -1.1, 21.98], [-0.03, -2.18, 24.9], [-1.91, -3.31, 26.49], [-1.78, -1.23, 28.21], [1.9, -12.05, 6.51], [-3.8, -0.01, 8.07], [-0.0, -10.96, 9.63], [1.9, -12.05, 12.65], [-3.8, 0.0, 14.22], [0.0, -10.96, 15.79], [1.9, -12.05, 18.84], [-3.8, 0.0, 20.41], [0.0, -10.96, 21.98], [1.91, -12.02, 25.04], [0.08, -13.12, 26.66], [0.02, -10.89, 28.29], [-5.69, -12.05, 6.51], [-0.0, -0.01, 8.07], [-7.59, -10.96, 9.63], [-5.69, -12.05, 12.65], [0.0, 0.0, 14.22], [-7.59, -10.96, 15.79], [-5.69, -12.05, 18.84], [0.0, 0.0, 20.41], [-7.59, -10.96, 21.98], [-5.66, -12.09, 25.03], [-0.03, -0.03, 26.51], [-7.6, -11.05, 28.23], [-5.63, -4.46, 41.23], [-7.87, -5.66, 41.54], [-7.87, -5.66, 38.85], [-5.63, -4.46, 38.77], [-5.63, -4.46, 36.23], [-7.87, -5.65, 36.23], [-7.87, -5.66, 33.61], [-5.62, -4.46, 33.61], [-5.59, -4.48, 31.04], [-7.86, -5.69, 31.03], [-6.66, -8.05, 41.23], [2.48, -9.24, 41.54], [2.48, -9.24, 38.85], [-6.66, -8.05, 38.77], [-6.66, -8.04, 36.23], [2.48, -9.24, 36.23], [2.49, -9.26, 33.61], [-6.65, -8.04, 33.6], [-6.59, -8.02, 30.99], [2.5, -9.26, 31.02], [1.27, -6.85, 41.23], [-0.97, -8.05, 41.54], [-0.97, -8.05, 38.85], [1.27, -6.85, 38.77], [1.28, -6.85, 36.23], [-0.97, -8.04, 36.23], [-0.96, -8.06, 33.65], [1.28, -6.86, 33.61], [1.33, -6.93, 30.99], [-0.98, -8.1, 31.09], [-2.18, -5.66, 41.23], [-4.42, -6.85, 41.54], [-4.42, -6.85, 38.85], [-2.18, -5.66, 38.77], [-2.17, -5.65, 36.23], [-4.42, -6.85, 36.23], [-4.41, -6.83, 33.61], [-2.16, -5.64, 33.62], [-2.17, -5.59, 31.08], [-4.34, -6.87, 31.04], [-4.25, -12.83, 41.23], [-10.29, -0.88, 41.54], [-10.29, -0.88, 38.85], [-4.25, -12.83, 38.77], [-4.25, -12.82, 36.23], [-10.28, -0.87, 36.23], [-10.28, -0.86, 33.63], [-4.25, -12.83, 33.64], [-4.11, -13.03, 29.99], [-10.24, -0.8, 31.06], [-7.7, -11.64, 41.23], [1.45, -12.83, 41.54], [1.45, -12.83, 38.85], [-7.7, -11.64, 38.77], [-7.7, -11.63, 36.23], [1.45, -12.82, 36.23], [1.44, -12.82, 33.61], [-7.69, -11.63, 33.61], [-7.69, -11.56, 30.99], [1.41, -12.79, 31.03], [0.24, -10.44, 41.23], [-2.01, -11.64, 41.54], [-2.0, -11.63, 38.85], [0.24, -10.44, 38.77], [0.24, -10.43, 36.23], [-2.0, -11.63, 36.23], [-2.02, -11.64, 33.63], [0.23, -10.44, 33.62], [0.21, -10.49, 31.03], [-2.1, -11.66, 31.05], [-3.21, -9.24, 41.23], [-5.46, -10.44, 41.54], [-5.45, -10.44, 38.85], [-3.21, -9.24, 38.77], [-3.21, -9.24, 36.23], [-5.45, -10.43, 36.23], [-5.45, -10.43, 33.62], [-3.21, -9.23, 33.62], [-3.17, -9.21, 30.12], [-5.38, -10.38, 31.06], [-9.08, -3.27, 41.23], [0.07, -4.46, 41.54], [0.07, -4.46, 38.85], [-9.08, -3.27, 38.77], [-9.08, -3.26, 36.23], [0.07, -4.46, 36.23], [0.08, -4.45, 33.65], [-9.08, -3.27, 33.65], [-9.21, -3.2, 29.91], [0.14, -4.41, 31.11], [-1.14, -2.07, 41.23], [-3.39, -3.27, 41.54], [-3.38, -3.27, 38.85], [-1.14, -2.07, 38.77], [-1.14, -2.07, 36.23], [-3.38, -3.26, 36.23], [-3.39, -3.24, 33.61], [-1.14, -2.05, 33.6], [-1.18, -1.96, 30.99], [-3.38, -3.22, 31.04], [-4.59, -0.88, 41.23], [-6.84, -2.07, 41.54], [-6.83, -2.07, 38.85], [-4.59, -0.88, 38.77], [-4.59, -0.87, 36.23], [-6.83, -2.07, 36.23], [-6.85, -2.08, 33.62], [-4.61, -0.87, 33.6], [-4.67, -0.92, 30.99], [-7.0, -2.18, 31.04]], "largest_force_eV_per_A": 0.042}, "notes_on_the_results": {"known_limit": "Against measurements of liquid metals on crystals with a gap, this method's works of separation did worse than predicting no change. They are those of ideal, clean faces, and can be many times the measured ones, above all on diamond, SiC and nitrides. ", "warnings": ["The Fermi level has reached r²SCAN's own conduction band, whose carriers hold it back, so the barriers are less sure. The edges are read just behind the relaxed atoms."]}, "run_times": ["structure search with the learned potential PET-MAD and D3 (254 atoms): 223 s on 16 vCPUs (AMD EPYC).", "r²SCAN+rVV10 potentials and edges of a bulk crystal in our DFT code (3 atoms): 6 s on 16 vCPUs (AMD EPYC).", "HSE06 band edges of a bulk crystal in our DFT code (3 atoms): 7 s on 16 vCPUs (AMD EPYC).", "r²SCAN+rVV10 relaxation of a slab in our DFT code, 3 runs (110 to 254 atoms): 102 to 2,097 s each on 16 vCPUs (Intel Xeon).", "r²SCAN+rVV10 single point of a slab in our DFT code (254 atoms): 351 s on 60 vCPUs (Intel Xeon).", "r²SCAN+rVV10 single point of a slab in our DFT code, 2 runs (110 to 144 atoms): 32 to 218 s each on 16 vCPUs (AMD EPYC)."]}